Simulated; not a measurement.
{"reaction": "CoH(PF3)4 + CH3 → Co(PF3)4 + CH4", "what": "Abstraction in the gas: CH3 takes H from Co.", "about": "One reaction of two uncharged molecules in the gas. The first is a precursor for atomic layer or chemical vapour deposition, a fragment of one or the product of its earlier exchanges, and the other a co-reactant, etchant, by-product or radical that it may meet. Such reactions run where doses overlap, and are only analogues of those on a surface. The reaction was listed by rule, so the same pair may react faster in another way, and its molecules may never have been made. Each is taken as a monomer, though some, such as BH3 and many of Al's, dimerise. Formulas show which atoms are joined, and no multiple bonds.", "method": {"program": "PySCF 2.15.1, in Gaussian basis sets with density fitting. Elements beyond Kr have scalar-relativistic core potentials, and lighter ones no relativity.", "search": "The learned potential OrbMol-v2 searched each molecule's shapes, conformers and spins. It sought the path from random guesses with the bonds half made, and by drawing the free molecules together, and followed each saddle down on both sides. Isomers of one complex are taken to interconvert freely.", "structures": "The lowest few forms of each molecule and the lowest path's saddles were relaxed in ωB97X-D3(BJ), in def2-TZVP with def2-SVP on C and H. So were that path's intermediates, and the reactants' complex and the deepest one where the potential binds them by over 34 kJ/mol, in one whole spin. That functional also gave the harmonic vibrations (by finite differences), the dipoles, the Mayer bond orders and the Hirshfeld charges, whose free atoms are spherical, spin-restricted Hartree–Fock ones.", "energies": "Single points on those structures in def2-TZVPD, with no counterpoise correction. ωB97M-V is the main method, and each molecule has the spin that is lowest in it. Open shells are unrestricted, and so is a singlet saddle, pair's complex or molecule with a partly filled d shell, where ωB97X-D3(BJ) finds that lower. Those states were tested for stability only in that functional, from which the others start. The d⁰ molecules of Cr, Ru and Os were tested too, unless a doubt says otherwise, but are taken as open shells only where all four functionals prefer that by 8 kJ/mol or more, since exact exchange favours it. Other singlet molecules are restricted and untested. r²SCAN has no exact exchange, and usually puts barriers too low. Spin–orbit coupling is left out, but for the levels of free O, OH and halogen atoms, which are from separate first-order PBE0 runs in our DFT code.", "thermal_terms": "Ideal gases at 1 bar, of rigid rotors with unscaled harmonic vibrations, each in one conformer. The entropy of modes under about 100 cm⁻¹ is damped by Grimme's formula. All the methods share these terms.", "rates": "Transition-state theory from the free reactants over each saddle, with Eckart's tunnelling. That is in series with their meeting, as hard spheres 5 Å across, and with the products' parting, by detailed balance with such a meeting (or for a single product, with its falling apart at kT/h). They're forward rates, in the limit of high pressure, with any complex in a steady state. An error of 10 kJ/mol changes one eightfold at 300 °C. The shared entropies' error can be tenfold too, and isn't in the spread."}, "known_errors": ["Against measurements on small molecules, ωB97M-V missed three of our five marks. Its reaction enthalpies are off by 7 kJ/mol on average (8%) in 27 cases with no transition metal, which passed, and by 20 (24%) in 14 with one, which missed. Its 16 rates of abstraction are off threefold on average, which passed. Its 12 other rates are off twentyfold, and their changes between like cases by 106%, which missed. The worst are its only two of transition metals: Ti(NMe2)4 with NH3 is ten million times too slow, for no known reason, and Fe(CO)4 with H2, which changes spin, 20,000 times too fast. Its 20 activation energies are off by 7 kJ/mol (42%), which missed. In that order CCSD(T), which lacks that Ti case, is off by 6%, 16%, elevenfold, eightfold and 21%. Four more cases have no calculated rate. Nearly all the rates are of silanes and germanes, and none is of Mo, W, Ru, Rh or Ir, nor of an exchange between centres, a silylation, an addition to an oxo or a transfer of O.", "In 47 random cases with a rate, most of them small, a separate search from other random starts gave one over ten times higher in 1 (2%), by 300,000 times, and over ten times lower in 2.", "DFT refines only the potential's lowest saddle for a stage, unless that fails. "], "molecules": {"CoH(PF3)4": {"spin": "singlet", "reacting_bonds": ["Co–H 1.48 Å, order 0.64"], "charges_e": ["Co -0.29"], "dipole_D": 0.28, "symmetry_number": 3}, "CH3": {"spin": "doublet", "dipole_D": 0.0, "symmetry_number": 6}, "Co(PF3)4": {"spin": "doublet", "charges_e": ["Co -0.24"], "dipole_D": 0.35, "symmetry_number": 3}, "CH4": {"spin": "singlet", "reacting_bonds": ["C–H 1.10 Å, order 1.00"], "dipole_D": 0.0, "symmetry_number": 12}}, "reaction_enthalpy_at_298_K_kJ_mol": {"ωB97M-V": -158.0, "PW6B95-D3(BJ)": -167.6, "PBE0-D3(BJ)": -153.6, "r²SCAN-D4": -122.1, "range": "45.5 kJ/mol, 30% of their mean size", "signs": "agree"}, "of_which_zero_point_kJ_mol": 15.7, "reaction_entropy_at_298_K_J_mol_K": 13.3, "ωB97M-V_reaction_free_energy_at_1_bar_kJ_mol": {"100 °C": -162.6, "200 °C": -163.3, "300 °C": -163.6, "400 °C": -163.7}, "paths": [{"whole_spin": "doublet", "tries": 80, "path": "The lowest found. A lower one may exist.", "stages": [{"no_barrier": "On the potential the free reactants can fall together into the products' complex with no barrier. ωB97X-D3(BJ) single points at 18 places on that approach, from +4 to -174 kJ/mol over those molecules in their lowest spins, show none over 4 kJ/mol, though one between two of them wouldn't show, and that functional and basis tend to bind more than ωB97M-V does."}], "lowest_complexes_found": [{"what": "the reactants' complex", "enthalpy_over_the_free_reactants_at_298_K_kJ_mol": {"ωB97M-V": -6.7, "PW6B95-D3(BJ)": -9.1, "PBE0-D3(BJ)": -6.7, "r²SCAN-D4": -6.5, "range": "2.6 kJ/mol, of values near zero", "signs": "agree"}, "entropy_at_298_K_J_mol_K": -104.1, "parting": ["Co–H 1.48 Å, order 0.65"], "forming": ["C–H 4.59 Å, order 0.00"], "charge_on_the_first_reactants_atoms_e": 0.0, "spin_on_them": 0.05}]}], "rates": {"no_saddle": "The methods enter only by the reaction's free energy, so their agreement says nothing of the rate's error.", "°C": [100, 200, 300, 400], "log10_rate_constant_cm3_per_molecule_and_s": {"hard spheres": [-9.2, -9.2, -9.1, -9.1]}, "ωB97M-V_log10_chance_per_collision": [0.0, 0.0, 0.0, 0.0], "ωB97M-V_limited_at_300_°C_by": "the reactants' meeting, so this is only a ceiling, and the need to line up can make the real rate far lower"}, "run_times": ["search over shapes, conformers and spins, with the learned potential OrbMol-v2, 4 runs (4 to 18 atoms): 9 to 55 s each on 4 vCPUs (AMD EPYC, Intel Xeon).", "ωB97X-D3(BJ) relaxations and vibrations, and single points in four functionals, in PySCF, 2 runs (17 to 18 atoms): 4,835 to 12,081 s each on 32 vCPUs (AMD EPYC).", "ωB97X-D3(BJ) relaxations and vibrations, and single points in four functionals, in PySCF, 2 runs (4 to 5 atoms): 15 to 17 s each on 4 vCPUs (AMD EPYC).", "search for a reaction's path, with the learned potential OrbMol-v2 (22 atoms): 572 s on 16 vCPUs (AMD EPYC).", "ωB97X-D3(BJ) single points along a path, in PySCF (22 atoms): 6,512 s on 32 vCPUs (AMD EPYC).", "ωB97X-D3(BJ) relaxation of a complex, its vibrations, and single points in four functionals, in PySCF (22 atoms): 15,109 s on 32 vCPUs (Intel Xeon)."]}